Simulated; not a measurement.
{"formula": "MgGe2O5", "space_group": "C2/c", "property": "band gap", "method": {"name": "HSE06, without phonons or spin–orbit coupling, but for the values that name the coupling", "program": "dft"}, "values": {"band_gap_eV": 4.43, "gap_type": "direct", "valence_top_at": "Γ", "conduction_bottom_at": "Γ", "least_direct_gap_eV": 4.43, "band_gap_with_spin_orbit_eV": 4.43}, "structure": {"cell": {"a": 6.306, "b": 8.529, "c": 6.874, "beta": 113.87}, "sites": [["Mg", "4e", 0, 0.3217, 0.25], ["Ge", "4a", 0, 0, 0], ["Ge", "4e", 0, 0.6817, 0.25], ["O", "4e", 0, 0.0837, 0.25], ["O", "8f", 0.1262, 0.2007, 0.6181], ["O", "8f", 0.1867, 0.4492, 0.9331]], "relaxed_in": "r²SCAN", "starting_structure": "a guess, made by putting other elements into another crystal's structure, and relaxing or resizing it with learned potentials"}, "ground_state": {"method": "r²SCAN", "program": "dft", "energy_above_hull_meV_per_atom": 90, "band_gap_eV": 3.29, "magnetic_order": "none"}, "notes_on_the_results": {"notes": ["Spin–orbit coupling doesn't change the gap in r²SCAN on this structure, and so is taken not to change HSE06's.", "The remaining notes are on the crystal's structure and ground state.", "Another structure of this formula, one built by analogy in space group P-1, lies 56 meV per atom below the crystal."], "on_the_method": {"known_error": "In our tests on crystals other than halides to which it gave 4 to 6 eV, HSE06 missed 14 measured band gaps by 0.4 eV on average, nearly always too narrow, and 28 edges of absorption by as much, either way."}}, "run_times": {"this_property": ["HSE06 single point with band energies (16 atoms, 30 k-points, bands at 5 k-points): 20 s on 16 vCPUs (AMD EPYC).", "r²SCAN+SOC single point with band energies (16 atoms, 63 k-points, with a search for the band edges over many further k-points): 17 s on 16 vCPUs (AMD EPYC).", "Together these used 9.9 vCPU-minutes.", "Of these, the runs added for a study of the band edges with spin–orbit coupling (methods run: r²SCAN+SOC) used 4.5 vCPU-minutes.", "A calculation may also rest on runs that weren't added for it."]}}